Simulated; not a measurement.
{"formula": "Ba5VN5", "space_group": "C2/m", "property": "Bader charges", "method": {"name": "r²SCAN+rVV10, with Bader's analysis of the density", "program": "our DFT code", "known_error": "In our tests on over 100 crystals, our DFT code's and VASP's mean charges of an element differed by 0.01 e in the median, and by about 0.3 e at most, in perchlorates, where our DFT code's match a calculation with all the electrons."}, "notes": ["Sites are numbered by element in the order of the structure's list, and are given only where an element's atoms differ by 0.05 e or more.", "A Bader charge is not an oxidation state: in a salt it's usually smaller, and in an alloy it also counts how the atoms share the space.", "Our own script averages the atoms' charges, and gives any maximum of the density on a bond between two like atoms of a non-metal or metalloid to those atoms.", "Electrons between the atoms, as in an electride, count as an atom's unless the density has a maximum there."], "caution": "The crystal's structure or ground state is in some doubt; see the notes after the results.", "structure": {"cell": {"a": 10.561, "b": 11.84, "c": 9.427, "beta": 111.7}, "sites": [["Ba", "4i", 0.0822, 0, 0.1937], ["Ba", "4i", 0.3372, 0, 0.0014], ["Ba", "4i", 0.3948, 0, 0.6244], ["Ba", "8j", 0.1711, 0.2641, 0.7611], ["V", "4g", 0, 0.2415, 0], ["N", "4i", 0.3529, 0, 0.3144], ["N", "8j", 0.0646, 0.3292, 0.1691], ["N", "8j", 0.1336, 0.1484, 0.9916]], "relaxed_in": "r²SCAN+rVV10", "starting_structure": "a guess, made by putting other elements into another crystal's structure, and relaxing or resizing it with learned potentials"}, "values": {"mean_charges_e": {"Ba": 1.27, "V": 1.85, "N": -1.64}, "charges_of_unlike_sites_e": {"Ba1": 1.27, "Ba2": 1.35, "Ba3": 1.12, "Ba4": 1.3, "N1": -1.67, "N2": -1.65, "N3": -1.61}, "mean_basin_volumes_Å3": {"Ba": 33.9, "V": 7.9, "N": 19.2}}, "ground_state": {"method": "r²SCAN+rVV10", "program": "our DFT code", "energy_above_hull_meV_per_atom": 22, "magnetic_order": "ferrimagnetic", "kind_of_order_is_decided_in_this_method": false}, "notes_on_the_results": {"notes": ["The remaining notes are on the crystal's structure and ground state.", "The magnetic order is undecided, since the lowest states are too close to rank with confidence. DFT often gives a metal weak moments that the real one lacks, so this one's may not be real.", "The ground state's bands, in r²SCAN+rVV10, touch or overlap only slightly, and that functional can close a real gap."]}, "run_times": {"this_property": ["Our DFT code, r²SCAN+rVV10 single point with Bader charges (22 atoms, 240 k-points, spin-polarised): 3.1 min on 16 vCPUs (AMD EPYC)."]}}